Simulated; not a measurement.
{"formula": "YIr6Ge4", "space_group": "P-6m2", "property": "plasma frequency and Fermi velocity", "method": {"name": "r²SCAN", "program": "The DFT code and BoltzTraP2 26.3.1", "known_error": "In our tests on 28 metals, its plasma frequencies missed the measured ones by 13% in the median and were mostly too high, most of all in the magnets Fe and FeSn, at 1.7 and 2.6 times the measured."}, "notes": ["BoltzTraP2 interpolated the bands from 666 irreducible k-points. The sums over the Fermi surface are at 300 K, without spin–orbit coupling. The plasma frequency is Drude's, unscreened. All electrons are taken to have one mean free path λ, which isn't calculated. Correlations that make electrons heavier are left out."], "structure": {"cell": {"a": 7.162, "c": 3.876}, "sites": [["Y", "1a", 0, 0, 0], ["Ir", "3j", 0.5339, 0.4661, 0], ["Ir", "3k", 0.1985, 0.8015, 0.5], ["Ge", "1c", "1/3", "2/3", 0], ["Ge", "3k", 0.806, 0.194, 0.5]], "relaxed_in": "r²SCAN", "starting_structure": "a guess, made by putting other elements into another crystal's structure, and relaxing or resizing it with learned potentials"}, "values": {"plasma_frequency_eV": 2.59, "rms_fermi_velocity_1e5_m_per_s": 3.41, "resistivity_times_mean_free_path_1e-16_ohm_m2": 29.4, "lowest_plasma_frequency_eV": 2.34, "highest_plasma_frequency_eV": 3.04, "resistivity_times_mean_free_path_along_best_axis_1e-16_ohm_m2": 24.1, "resistivity_times_mean_free_path_along_worst_axis_1e-16_ohm_m2": 33.0}, "ground_state": {"method": "r²SCAN", "program": "dft", "energy_above_hull_meV_per_atom": 3, "magnetic_order": "none"}, "notes_on_the_results": {"notes": ["The plasma frequency is 2.34 eV in the ab plane and 3.04 along c, with a root mean square of 2.59. On their own k-mesh, these sums have 0.35 states per eV and atom at the Fermi level.", "The resistivity times λ is 33.0 × 10⁻¹⁶ Ω m² in the ab plane and 24.1 along c, with a harmonic mean of 29.4."]}, "run_times": {"this_property": ["r²SCAN single point with band energies (11 atoms, 360 k-points, bands at 56 k-points): 33 s on 4 vCPUs (AMD EPYC).", "r²SCAN single point with band energies, 6 runs (11 atoms, 360 k-points): from 12 s (bands at 108 k-points) to 37 s (bands at 320 k-points) on 16 vCPUs (AMD EPYC), summing to 2.7 min.", "BoltzTraP2, band interpolation and Boltzmann transport, 4 runs (11 atoms, 6 bands): from 4 s (56 irreducible k-points) to 7 s (666 irreducible k-points) on 4 vCPUs (AMD EPYC), summing to 20 s.", "Together these used 47 vCPU-minutes."]}}